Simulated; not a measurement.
{"series": "Ordered monolayers: R = ethyl; bare wurtzite ZnO(10-10); 4.47 molecules per nm²", "what_changes": "the head", "about": "These values are gathered from the members' own records, and the series may have further members that aren't given here. A pair of members is compared in the methods that have both. The methods disagree on it if two put it in opposite orders, each by more than any stated margin, and it's otherwise too close to tell if one is within that margin. Signs are counted likewise. A percentage is null where the mean size is within the margin. Agreement between methods doesn't show that they're right.", "quantities": [{"quantity": "the energy of the equation, per molecule, in eV", "methods_and_checks": ["Plane-wave PAW DFT in VASP 6.6.1, at 0 K with no vibrations. rev-vdW-DF2 relaxed the structures, and r²SCAN+rVV10, optB88-vdW and BEEF-vdW are single points on those. These calculations missed our marks against measured monolayers, as their changes of work function are off by 69 to 87%, mostly too negative, and their energies are unchecked. A second, harder search of 55 random layers found a packing over 0.1 eV lower for 3 of them, by up to 0.3 eV (16%). It moved their changes of work function, which depend strongly on the packing, by about 0.14 eV (12%) on average, and by up to 1.6 eV."], "members": [{"member": "R–COOH → RCOO* + H*", "rev-vdW-DF2": -2.08, "r²SCAN+rVV10": -2.26, "optB88-vdW": -2.26, "BEEF-vdW": -1.88}, {"member": "R–SH → RS* + H*", "rev-vdW-DF2": -1.88, "r²SCAN+rVV10": -2.06, "optB88-vdW": -2.01, "BEEF-vdW": -1.62}], "agreement": {"margin": 0.1, "all methods": {"on_each_member's_sign": {"agree": 2, "disagree": 0}, "on_each_pair's_order": {"agree": 1, "disagree": 0}}, "r²SCAN+rVV10 against rev-vdW-DF2": {"on_each_member's_sign": {"agree": 2, "disagree": 0}, "on_each_pair's_order": {"agree": 1, "disagree": 0}, "mean_difference": -0.18, "mean_absolute_difference_as_percent_of_the_mean_size": 9.1, "mean_absolute_difference_in_changes_between_members_as_percent_of_their_mean_size": 0.0}, "optB88-vdW against rev-vdW-DF2": {"on_each_member's_sign": {"agree": 2, "disagree": 0}, "on_each_pair's_order": {"agree": 1, "disagree": 0}, "mean_difference": -0.155, "mean_absolute_difference_as_percent_of_the_mean_size": 7.8, "mean_absolute_difference_in_changes_between_members_as_percent_of_their_mean_size": 25.0}, "BEEF-vdW against rev-vdW-DF2": {"on_each_member's_sign": {"agree": 2, "disagree": 0}, "on_each_pair's_order": {"agree": 1, "disagree": 0}, "mean_difference": 0.23, "mean_absolute_difference_as_percent_of_the_mean_size": 11.6, "mean_absolute_difference_in_changes_between_members_as_percent_of_their_mean_size": 30.0}}}, {"quantity": "the change of work function, in eV", "methods_and_checks": ["Plane-wave PAW DFT in VASP 6.6.1, at 0 K with no vibrations. rev-vdW-DF2 relaxed the structures, and r²SCAN+rVV10, optB88-vdW and BEEF-vdW are single points on those. These calculations missed our marks against measured monolayers, as their changes of work function are off by 69 to 87%, mostly too negative, and their energies are unchecked. A second, harder search of 55 random layers found a packing over 0.1 eV lower for 3 of them, by up to 0.3 eV (16%). It moved their changes of work function, which depend strongly on the packing, by about 0.14 eV (12%) on average, and by up to 1.6 eV."], "members": [{"member": "R–COOH → RCOO* + H*", "rev-vdW-DF2": -0.54, "r²SCAN+rVV10": -0.45, "optB88-vdW": -0.53, "BEEF-vdW": -0.38}, {"member": "R–SH → RS* + H*", "rev-vdW-DF2": -0.84, "r²SCAN+rVV10": -0.77, "optB88-vdW": -0.83, "BEEF-vdW": -0.71}], "agreement": {"margin": 0.3, "all methods": {"on_each_member's_sign": {"agree": 2, "disagree": 0}, "on_each_pair's_order": {"agree": 0, "disagree": 0, "too_close_to_tell": 1}}, "r²SCAN+rVV10 against rev-vdW-DF2": {"on_each_member's_sign": {"agree": 2, "disagree": 0}, "on_each_pair's_order": {"agree": 0, "disagree": 0, "too_close_to_tell": 1}, "mean_difference": 0.08, "mean_absolute_difference_as_percent_of_the_mean_size": 11.6, "mean_absolute_difference_in_changes_between_members_as_percent_of_their_mean_size": null}, "optB88-vdW against rev-vdW-DF2": {"on_each_member's_sign": {"agree": 2, "disagree": 0}, "on_each_pair's_order": {"agree": 0, "disagree": 0, "too_close_to_tell": 1}, "mean_difference": 0.01, "mean_absolute_difference_as_percent_of_the_mean_size": 1.4, "mean_absolute_difference_in_changes_between_members_as_percent_of_their_mean_size": null}, "BEEF-vdW against rev-vdW-DF2": {"on_each_member's_sign": {"agree": 2, "disagree": 0}, "on_each_pair's_order": {"agree": 0, "disagree": 0, "too_close_to_tell": 1}, "mean_difference": 0.145, "mean_absolute_difference_as_percent_of_the_mean_size": 21.0, "mean_absolute_difference_in_changes_between_members_as_percent_of_their_mean_size": null}}}]}